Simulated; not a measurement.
{"formula": "Sc3NiAl5", "space_group": "P-62m", "property": "plasma frequency and Fermi velocity", "method": {"name": "r²SCAN", "program": "The DFT code and BoltzTraP2 26.3.1", "known_error": "In our tests on 28 metals, its plasma frequencies missed the measured ones by 13% in the median and were mostly too high, most of all in the magnets Fe and FeSn, at 1.7 and 2.6 times the measured."}, "notes": ["BoltzTraP2 interpolated the bands from 748 irreducible k-points. The sums over the Fermi surface are at 300 K, without spin–orbit coupling. The plasma frequency is Drude's, unscreened. All electrons are taken to have one mean free path λ, which isn't calculated. Correlations that make electrons heavier are left out."], "values": {"plasma_frequency_eV": 3.22, "rms_fermi_velocity_1e5_m_per_s": 4.77, "resistivity_times_mean_free_path_1e-16_ohm_m2": 23.3, "lowest_plasma_frequency_eV": 2.93, "highest_plasma_frequency_eV": 3.36, "resistivity_times_mean_free_path_along_best_axis_1e-16_ohm_m2": 22.2, "resistivity_times_mean_free_path_along_worst_axis_1e-16_ohm_m2": 25.9}, "structure": {"cell": {"a": 6.696, "c": 4.069}, "sites": [["Sc", "3f", 0.4065, 0, 0], ["Ni", "1a", 0, 0, 0], ["Al", "2d", "1/3", "2/3", 0.5], ["Al", "3g", 0.768, 0, 0.5]], "relaxed_in": "r²SCAN", "starting_structure": "a guess, made by putting other elements into a known structure and scaling its cell"}, "ground_state": {"method": "r²SCAN", "program": "dft", "energy_above_hull_meV_per_atom": 0, "magnetic_order": "none"}, "notes_on_the_results": {"notes": ["The plasma frequency is 3.36 eV in the ab plane and 2.93 along c, with a root mean square of 3.22. On their own k-mesh, these sums have 0.31 states per eV and atom at the Fermi level.", "The resistivity times λ is 22.2 × 10⁻¹⁶ Ω m² in the ab plane and 25.9 along c, with a harmonic mean of 23.3."]}, "run_times": {"this_property": ["r²SCAN single point with band energies, 2 runs (9 atoms, 360 k-points): 16 s (bands at 56 k-points) and 19 s (bands at 126 k-points) on 4 vCPUs (AMD EPYC).", "r²SCAN single point with band energies, 5 runs (9 atoms, 360 k-points): from 9 s (bands at 320 k-points) to 15 s (bands at 748 k-points) on 16 vCPUs (AMD EPYC), summing to 51 s.", "BoltzTraP2, band interpolation and Boltzmann transport, 4 runs (9 atoms): from 4 s (6 bands, 56 irreducible k-points) to 10 s (7 bands, 748 irreducible k-points) on 4 vCPUs (AMD EPYC), summing to 24 s.", "Together these used 18 vCPU-minutes."]}}